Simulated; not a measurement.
{"series": "Interstitials diffusing along the Σ13 (510)[001] symmetric tilt boundary of Si (diamond)", "what_changes": "the moving element or its charge", "about": "These values are gathered from the members' own records, and the series may have further members that aren't given here. A pair of members is compared in the methods that have both. The methods disagree on it if two put it in opposite orders, each by more than any stated margin, and it's otherwise too close to tell if one is within that margin. Signs are counted likewise. A percentage is null where the mean size is within the margin. Agreement between methods doesn't show that they're right.", "quantities": [{"quantity": "migration barrier in the easiest direction, in eV"}, {"quantity": "migration barrier in the easiest direction less the perfect crystal's, in eV"}, {"quantity": "segregation energy of the lowest state, in eV (negative where it's bound)", "methods_and_checks": ["r²SCAN forms and saddles in the DFT code, from a learned potential's search, with the other methods as single points on those structures, scaled to their own lattices. They're at 0 K, with one defect in a small periodic cell. Each migration barrier counts from the lowest state in its own cell, so a boundary that binds the mover can have a higher one than the crystal and still carry more. A migration barrier leaves out the cost of forming the defect. A charged cell has no correction for its images. DD-PBE0 is a dielectric-dependent hybrid, whose share of exact exchange, 0.085, is one over r²SCAN's electronic permittivity of the host. Too few measurements could be compared to pass or fail our migration barriers in semiconductors. The mean error of r²SCAN was 1.39 eV for 5 activation energies of guests in polycrystalline Si, two of them of one guest (51% of their size, with 4 of ours too low). A dopant's measured one includes the cost of forming the defect that carries it, which a migration barrier doesn't. Counted instead from the dopant on its site, as we did only afterwards, As's two values are 30 and 33% too low."], "members": [{"member": "H as an interstitial, at charge 0", "note": "For H as an interstitial, in the perfect crystal: in PBEsol, its lowest form has a filled level above the crystal's conduction edge, so the defect's own charge there may not be the cell's. For H as an interstitial, in the perfect crystal: in r²SCAN and PBEsol, its highest point in any direction has a filled level above the crystal's conduction edge, so the defect's own charge there may not be the cell's.", "r²SCAN": -0.74, "HSE06": -0.77, "DD-PBE0": -0.71, "PBEsol": -0.55}, {"member": "B as an interstitial, or on a site beside an interstitial Si atom, at charge 0", "note": "For B as an interstitial, or on a site beside an interstitial Si atom, in the perfect crystal: in r²SCAN, HSE06, DD-PBE0 and PBEsol, its lowest form has a filled level above the crystal's conduction edge, so the defect's own charge there may not be the cell's. For B as an interstitial, or on a site beside an interstitial Si atom, in the perfect crystal: in DD-PBE0, the program doubts its electronic state at its lowest form.", "r²SCAN": -1.61, "HSE06": -1.71, "DD-PBE0": -1.51, "PBEsol": -1.01}, {"member": "Ge as an interstitial, or on a site beside an interstitial Si atom, at charge 0", "r²SCAN": -1.87, "HSE06": -1.88, "DD-PBE0": -1.7, "PBEsol": -1.4}, {"member": "As as an interstitial, or on a site beside an interstitial Si atom, at charge 0", "note": "For As as an interstitial, or on a site beside an interstitial Si atom, at the boundary: in PBEsol, its highest point along [001] has a filled level above the crystal's conduction edge, so the defect's own charge there may not be the cell's.", "r²SCAN": -2.24, "HSE06": -2.25, "DD-PBE0": -2.09, "PBEsol": -1.89}], "agreement": {"margin": 0.05, "all methods": {"on_each_member's_sign": {"agree": 4, "disagree": 0}, "on_each_pair's_order": {"agree": 6, "disagree": 0}}, "HSE06 against r²SCAN": {"on_each_member's_sign": {"agree": 4, "disagree": 0}, "on_each_pair's_order": {"agree": 6, "disagree": 0}, "mean_difference": -0.0375, "mean_absolute_difference_as_percent_of_the_mean_size": 2.3, "mean_absolute_difference_in_changes_between_members_as_percent_of_their_mean_size": 6.1}, "DD-PBE0 against r²SCAN": {"on_each_member's_sign": {"agree": 4, "disagree": 0}, "on_each_pair's_order": {"agree": 6, "disagree": 0}, "mean_difference": 0.113, "mean_absolute_difference_as_percent_of_the_mean_size": 7.0, "mean_absolute_difference_in_changes_between_members_as_percent_of_their_mean_size": 9.9}, "PBEsol against r²SCAN": {"on_each_member's_sign": {"agree": 4, "disagree": 0}, "on_each_pair's_order": {"agree": 6, "disagree": 0}, "mean_difference": 0.403, "mean_absolute_difference_as_percent_of_the_mean_size": 24.9, "mean_absolute_difference_in_changes_between_members_as_percent_of_their_mean_size": 28.4}}}, {"quantity": "activation energy of that mover's dilute flux in the easiest direction less the perfect crystal's, in eV (with the segregation energy counted)", "methods_and_checks": ["r²SCAN forms and saddles in the DFT code, from a learned potential's search, with the other methods as single points on those structures, scaled to their own lattices. They're at 0 K, with one defect in a small periodic cell. Each migration barrier counts from the lowest state in its own cell, so a boundary that binds the mover can have a higher one than the crystal and still carry more. A migration barrier leaves out the cost of forming the defect. A charged cell has no correction for its images. DD-PBE0 is a dielectric-dependent hybrid, whose share of exact exchange, 0.085, is one over r²SCAN's electronic permittivity of the host. Too few measurements could be compared to pass or fail our migration barriers in semiconductors. The mean error of r²SCAN was 1.39 eV for 5 activation energies of guests in polycrystalline Si, two of them of one guest (51% of their size, with 4 of ours too low). A dopant's measured one includes the cost of forming the defect that carries it, which a migration barrier doesn't. Counted instead from the dopant on its site, as we did only afterwards, As's two values are 30 and 33% too low."], "members": [{"member": "H as an interstitial, at charge 0", "note": "For H as an interstitial, in the perfect crystal: in PBEsol, its lowest form has a filled level above the crystal's conduction edge, so the defect's own charge there may not be the cell's. For H as an interstitial, in the perfect crystal: in r²SCAN and PBEsol, its highest point in any direction has a filled level above the crystal's conduction edge, so the defect's own charge there may not be the cell's.", "r²SCAN": -0.48, "HSE06": -0.53, "DD-PBE0": -0.51, "PBEsol": -0.4}, {"member": "B as an interstitial, or on a site beside an interstitial Si atom, at charge 0", "note": "For B as an interstitial, or on a site beside an interstitial Si atom, in the perfect crystal: in r²SCAN, HSE06, DD-PBE0 and PBEsol, its lowest form has a filled level above the crystal's conduction edge, so the defect's own charge there may not be the cell's. For B as an interstitial, or on a site beside an interstitial Si atom, in the perfect crystal: in DD-PBE0, the program doubts its electronic state at its lowest form.", "r²SCAN": -0.74, "HSE06": -0.8, "DD-PBE0": -0.72, "PBEsol": -0.53}, {"member": "Ge as an interstitial, or on a site beside an interstitial Si atom, at charge 0", "r²SCAN": -1.44, "HSE06": -1.62, "DD-PBE0": -1.44, "PBEsol": -1.35}, {"member": "As as an interstitial, or on a site beside an interstitial Si atom, at charge 0", "note": "For As as an interstitial, or on a site beside an interstitial Si atom, at the boundary: in PBEsol, its highest point along [001] has a filled level above the crystal's conduction edge, so the defect's own charge there may not be the cell's.", "r²SCAN": -1.12, "HSE06": -1.08, "DD-PBE0": -1.06, "PBEsol": -1.08}], "agreement": {"margin": 0.05, "all methods": {"on_each_member's_sign": {"agree": 4, "disagree": 0}, "on_each_pair's_order": {"agree": 6, "disagree": 0}}, "HSE06 against r²SCAN": {"on_each_member's_sign": {"agree": 4, "disagree": 0}, "on_each_pair's_order": {"agree": 6, "disagree": 0}, "mean_difference": -0.0625, "mean_absolute_difference_as_percent_of_the_mean_size": 8.7, "mean_absolute_difference_in_changes_between_members_as_percent_of_their_mean_size": 20.6}, "DD-PBE0 against r²SCAN": {"on_each_member's_sign": {"agree": 4, "disagree": 0}, "on_each_pair's_order": {"agree": 6, "disagree": 0}, "mean_difference": 0.0125, "mean_absolute_difference_as_percent_of_the_mean_size": 2.9, "mean_absolute_difference_in_changes_between_members_as_percent_of_their_mean_size": 8.9}, "PBEsol against r²SCAN": {"on_each_member's_sign": {"agree": 4, "disagree": 0}, "on_each_pair's_order": {"agree": 6, "disagree": 0}, "mean_difference": 0.105, "mean_absolute_difference_as_percent_of_the_mean_size": 11.1, "mean_absolute_difference_in_changes_between_members_as_percent_of_their_mean_size": 16.0}}}]}